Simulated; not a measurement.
{"formula": "NaRaH3", "space_group": "Pm-3m", "property": "orbital make-up of the electronic states", "method": {"name": "r²SCAN, with Löwdin's projections of the states", "program": "our DFT code", "known_error": "In our tests on 61 crystals, our DFT code and VASP agreed within 0.05 eV on a centre and 1 point on a share nine times in ten, but another choice of orbitals often changes a share by 10 to 60% of itself, and typically moves a centre by 0.1 eV, or by 0.3 for an early metal's d and 0.7 for a metal's p."}, "notes": ["Our DFT code projects the states on free atoms' orbitals, made orthogonal by Löwdin's method, and our own script averages over energy, so counts and shares are approximate.", "A shell's centre is the mean energy of the middle 80% of its filled states, over all its element's atoms, and its marks are the means around their 10% and 90% points. Its count includes its share of the bonds, so a formally empty shell has one too.", "Energies are from the valence-band top, and states are counted down to −12 eV. A shell may have gaps between its marks, so its centre is a mean and needn't be a level. Weight in a distant band can pull a mark far out, and the centre too.", "The shares of the highest filled and the lowest empty state are means over any states that are degenerate with them. Those within 0.3 eV can differ, since a flatter band nearby can outweigh that state.", "The rest of the states lies in shells that aren't named, such as most elements' outer s, or in no orbital, as between the atoms. Most metals' empty p shells aren't projected on, so their neighbours' counts and shares take in part of that weight.", "The empty d shell of Ra is projected on for the shares, and not for the counts.", "The d shell of Ra is wide enough to take in part of the neighbours' states, so its weight in the filled states can be too high.", "The values leave out spin–orbit coupling.", "The remaining notes are on the crystal's structure and ground state.", "Nearly all the compounds of Ra from which the hull is built are copies of like elements' compounds, so a missing competing phase is likelier than usual.", "The gap in r²SCAN is typically 20 to 30% too narrow, by our tests."], "values": {"filled_shells": {"H 1s": {"electrons_per_atom": 1.6, "centre_eV": -1.13, "lower_mark_eV": -2.3, "upper_mark_eV": -0.5}}, "shares_within_0.3_eV_of_the_valence_band_top_percent": {"H 1s": 88, "Ra 6d": 10, "the rest": 3}, "shares_within_0.3_eV_of_the_conduction_band_bottom_percent": {"Ra 6d": 75, "H 1s": 3, "the rest": 22}, "shares_of_the_highest_filled_state_percent": {"H 1s": 97, "the rest": 3}, "shares_of_the_lowest_empty_state_percent": {"Ra 6d": 76, "the rest": 24}}, "structure": {"cell": {"a": 4.338}, "sites": [["Na", "1a", 0, 0, 0], ["Ra", "1b", 0.5, 0.5, 0.5], ["H", "3d", 0.5, 0, 0]], "relaxed_in": "r²SCAN", "starting_structure": "a guess, made by putting other elements into another crystal's structure, with its cell estimated from like compounds, by learned potentials and a fit to DFT's volumes"}, "ground_state": {"method": "r²SCAN", "program": "our DFT code", "energy_above_hull_meV_per_atom": 0, "magnetic_order": "none"}, "run_times": {"this_property": ["Our DFT code, r²SCAN single point with density of states, 2 runs (5 atoms, 6×6×6 k-mesh, 13×13×13 k-mesh for the density of states): 9 s each on 4 vCPUs (Intel Xeon).", "Of these, the runs added for the analysis of the shells (methods run: r²SCAN) used 36 vCPU-seconds.", "Of these, the runs added for the analysis of the band edges (methods run: r²SCAN) used 36 vCPU-seconds.", "A calculation may also rest on runs that weren't added for it."]}}